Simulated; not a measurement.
{"formula": "Ti5Sn3Si", "space_group": "P6_3/mcm", "property": "Bader charges", "method": {"name": "r²SCAN, with Bader's analysis of the density", "program": "our DFT code", "known_error": "In our tests on over 100 crystals, our DFT code's and VASP's mean charges of an element differed by 0.01 e in the median, and by about 0.3 e at most, in perchlorates, where our DFT code's match a calculation with all the electrons."}, "notes": ["Sites are numbered by element in the order of the structure's list, and are given only where an element's atoms differ by 0.05 e or more.", "A Bader charge is not an oxidation state: in a salt it's usually smaller, and in an alloy it also counts how the atoms share the space.", "Our own script averages the atoms' charges, and gives any maximum of the density on a bond between two like atoms of a non-metal or metalloid to those atoms.", "Electrons between the atoms, as in an electride, count as an atom's unless the density has a maximum there.", "The values leave out spin–orbit coupling."], "values": {"mean_charges_e": {"Ti": 1.1, "Sn": -1.39, "Si": -1.33}, "charges_of_unlike_sites_e": {"Ti1": 0.97, "Ti2": 1.18}, "mean_basin_volumes_Å3": {"Ti": 12.0, "Sn": 27.0, "Si": 19.7}}, "structure": {"cell": {"a": 8.209, "c": 5.506}, "sites": [["Ti", "4d", "1/3", "2/3", 0], ["Ti", "6g", 0.2579, 0, 0.25], ["Sn", "6g", 0.6056, 0, 0.25], ["Si", "2b", 0, 0, 0]], "relaxed_in": "r²SCAN", "starting_structure": "a guess, made by putting other elements into another crystal's structure, and relaxing or resizing it with learned potentials"}, "ground_state": {"method": "r²SCAN", "program": "our DFT code", "energy_above_hull_meV_per_atom": 0, "magnetic_order": "none"}, "run_times": {"this_property": ["Our DFT code, r²SCAN single point with Bader charges (18 atoms, 324 k-points): 66 s on 4 vCPUs (Intel Xeon)."]}}